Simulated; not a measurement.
{"formula": "Ba3YScS6", "space_group": "R-3c", "property": "lattice thermal conductivity", "of": {"temperature_K": 300}, "method": {"name": "the phonons' Boltzmann equation with three-phonon, four-phonon and isotope scattering, and wave-like tunnelling between branches, on forces from r²SCAN+rVV10", "program": "The DFT code, phono3py 4.13 and FourPhonon 1.3, with our own scripts for the force constants", "known_error": "In our test of r²SCAN near 300 K on 44 crystals that are bonded in three dimensions, it lay typically 13% above single crystals' measured values and 50% above polycrystals', and one in ten was off by a factor of 2."}, "notes": ["Y and Sc are ordered here on sites with like surroundings, over which a real sample may mix them at random. The conductivity is the ordered model's. Scattering by disorder is left out, so the disordered alloy's may be several times lower, above all where it mixes unlike masses.", "The conductivity is a mean over directions, for the perfect lattice as it is at 0 K, whether or not that survives to this temperature.", "The force constants were fitted to the forces in 64 randomly displaced supercells, with Born charges found by perturbation theory with r²SCAN.", "The strongest bonds set the cubic forces' share, which says little of a loosely held atom.", "The carriers' medians are weighted by the heat that each mode carries, and that of the free path needn't be the product of the other two. These medians follow whichever modes still carry the heat, so more scattering can raise them.", "Branches are counted from the lowest at each wavevector.", "The phonons' mesh has 375 wavevectors, and a listed mode's share of the heat is that of all its equivalent wavevectors together. The modes nearest Γ also stand for the longer waves that the mesh misses, so their shares, and those of the lowest frequencies, depend on the mesh.", "Tunnelling between branches is in the conductivity, and is left out of the shares of the heat and of the medians.", "Wavevectors q are in the reciprocal axes of the conventional cell.", "The remaining notes are on the crystal's structure and ground state.", "The gap in r²SCAN+rVV10 is typically 20 to 30% too narrow, by our tests."], "structure": {"cell": {"a": 12.074, "c": 13.773}, "sites": [["Ba", "18e", 0.377, 0, 0.25], ["Y", "6a", 0, 0, 0.25], ["Sc", "6b", 0, 0, 0], ["S", "36f", 0.0244, 0.1798, 0.3847]], "relaxed_in": "r²SCAN+rVV10", "starting_structure": "a guess, made by putting other elements into another crystal's structure, and relaxing or resizing it with learned potentials"}, "values": {"conductivity_W_per_m_K": 2.3, "conductivity_by_axis_W_per_m_K": {"a": 1.9, "b": 1.9, "c": 3.1}, "isotopically_pure_conductivity_W_per_m_K": 2.3, "conductivity_in_100_nm_grains_W_per_m_K": 1.6, "conductivity_by_axis_within_one_100_nm_grain_W_per_m_K": {"a": 1.3, "b": 1.3, "c": 2.3}, "frequency_below_which_heat_is_carried_in_100_nm_grains_cm-1": {"50%": 54, "90%": 206}, "percent_of_heat_by_the_lowest_three_branches_in_100_nm_grains": 60, "lattice_thermal_diffusivity_mm2_per_s": 1.6, "isochoric_heat_capacity_MJ_per_m3_K": 1.47, "heat_carriers": {"median_free_path_nm": 34, "median_speed_km_per_s": 2.5, "median_lifetime_ps": 12, "percent_of_heat_capacity_that_carries_half_the_heat": 0.7}, "frequency_below_which_heat_is_carried_cm-1": {"50%": 40, "90%": 173}, "percent_of_heat_by_frequency_cm-1": {"0 to 25": 19, "25 to 50": 40, "50 to 75": 15, "75 to 100": 5, "100 to 125": 4, "125 to 150": 4, "150 to 175": 2, "175 to 200": 3, "200 to 225": 1, "225 to 250": 1, "over 250": 4}, "percent_of_heat_by_branch": {"1": 21, "2": 24, "3": 26, "4": 2, "5": 1, "6": 0, "7 to 66": 25}, "modes_that_carry_the_most_heat": [{"branch": 3, "at": "q = (1/5, 0, 0)", "equivalent_wavevectors": 6, "frequency_cm-1": 30, "speed_km_per_s": 4.6, "lifetime_ps": 34, "percent_of_heat": 7.9}, {"branch": 3, "at": "q = (0, 0, 1/5)", "equivalent_wavevectors": 2, "frequency_cm-1": 26, "speed_km_per_s": 5.2, "lifetime_ps": 58, "percent_of_heat": 4.2}, {"branch": 1, "at": "q = (1/5, 0, 0)", "equivalent_wavevectors": 6, "frequency_cm-1": 17, "speed_km_per_s": 2.7, "lifetime_ps": 48, "percent_of_heat": 3.7}, {"branch": 2, "at": "q = (1/5, 0, 1/5)", "equivalent_wavevectors": 6, "frequency_cm-1": 24, "speed_km_per_s": 2.9, "lifetime_ps": 42, "percent_of_heat": 3.1}, {"branch": 2, "at": "q = (1/5, 0, 0)", "equivalent_wavevectors": 6, "frequency_cm-1": 18, "speed_km_per_s": 2.7, "lifetime_ps": 39, "percent_of_heat": 3.1}, {"branch": 2, "at": "q = (0, 1/5, 1/5)", "equivalent_wavevectors": 6, "frequency_cm-1": 25, "speed_km_per_s": 2.9, "lifetime_ps": 42, "percent_of_heat": 3.0}, {"branch": 3, "at": "q = (1/5, 0, 1/5)", "equivalent_wavevectors": 6, "frequency_cm-1": 38, "speed_km_per_s": 4.5, "lifetime_ps": 17, "percent_of_heat": 3.0}, {"branch": 3, "at": "q = (0, 1/5, 1/5)", "equivalent_wavevectors": 6, "frequency_cm-1": 37, "speed_km_per_s": 4.4, "lifetime_ps": 16, "percent_of_heat": 2.6}], "heat_capacity_weighted_anharmonic_linewidth_percent_of_frequency": 2.1, "cubic_forces_at_classical_thermal_displacements_percent_of_harmonic": 16, "four_phonon_percent_of_heat_carrying_phonons_scattering": 4, "tunnelling_percent_of_conductivity": 10}, "ground_state": {"method": "r²SCAN+rVV10", "program": "dft", "energy_above_hull_meV_per_atom": 0, "magnetic_order": "none"}, "notes_on_the_results": {"notes": ["The conductivity would be 4% higher without four-phonon scattering, and unchanged in the relaxation-time approximation.", "Our own correction for the longest sound waves, which phono3py's mesh samples poorly, gives 14% of the conductivity.", "The grains' walls are taken to scatter every phonon. The conductivity in grains includes 0.23 W/(m K) of tunnelling, which was calculated again with the walls' scattering added to the modes' widths. The values by axis within one grain include tunnelling.", "Tunnelling isn't calculated again for the mean values without four-phonon scattering and with one isotope of each element, but is held at 0.23 W/(m K).", "By the fitted force constants, the lowest optical mode at Γ is 73 cm⁻¹, with 75% of its kinetic energy on Ba and 16% on Y; and the lowest mode of the waves that double the cell, at q = (1/2, 0, 1/2), is 48 cm⁻¹, moving the atoms mostly perpendicular to c, with 64% of its kinetic energy on Ba, 20% on S and 11% on Y. A mode can be low because its atoms are heavy, so these shares needn't show which atom is held most loosely.", "A separate calculation of its harmonic spectrum, by frozen waves, found no imaginary mode at its own wavevectors."]}, "run_times": {"this_property": ["Drawing of randomly displaced supercells: 1 s on 4 vCPUs (AMD EPYC).", "r²SCAN+rVV10 single point, 68 runs: from 9 s (88 atoms, 2 k-points) to 41 s (110 atoms, 4 k-points) on 16 vCPUs (AMD EPYC), summing to 22 min.", "r²SCAN DFPT permittivity and Born charges with their ground state (22 atoms, 32 k-points, further k-points of its own for the field's response): 24 s on 16 vCPUs (AMD EPYC).", "phono3py and FourPhonon, phonon Boltzmann transport with three-phonon scattering and randomly sampled four-phonon processes, after a fit of force constants to given forces (22 atoms, 375 three-phonon q-points): 4.9 min on 16 vCPUs (Intel Xeon).", "Together these used 7.2 vCPU-hours."]}}